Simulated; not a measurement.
{"series": "Ions by the loss of I from CHIX2, in the gas", "what_changes": "the ligand X", "about": "These values are gathered from the members' own records, and the series may have further members that aren't given here. A pair of members is compared in the methods that have both. The methods disagree on it if two put it in opposite orders, each by more than any stated margin, and it's otherwise too close to tell if one is within that margin. Signs are counted likewise. A percentage is null where the mean size is within the margin. Agreement between methods doesn't show that they're right.", "quantities": [{"quantity": "the threshold at 0 K of dissociative attachment, with the electron on what is lost, in eV", "methods_and_checks": ["A threshold is the least energy that an electron has to bring for the parts at rest, with no barrier or resonance calculated, and a negative one means that the step gives out energy. Single points in PySCF, in a triple-zeta basis with diffuse functions (quadruple zeta for CCSD(T)), on ωB97X-D3(BJ) structures, with a shared spin–orbit shift and, unless the value is vertical, zero-point energy. A member may never have been made. Each ion has the lowest form that any start reached. Other isomers weren't searched for, and may lie lower. Thresholds of attachment aren't checked against measurements."], "members": [{"member": "e⁻ + CHF2I → CHF2 + I⁻ (X = F)", "ωB97M-V": -0.74, "PBE0-D3(BJ)": -0.77, "r²SCAN-D4": -0.86, "B2GP-PLYP-D3(BJ)": -0.78, "CCSD(T)": -0.74}, {"member": "e⁻ + CHCl2I → CHCl2 + I⁻ (X = Cl)", "ωB97M-V": -1.13, "PBE0-D3(BJ)": -1.17, "r²SCAN-D4": -1.32, "B2GP-PLYP-D3(BJ)": -1.08, "CCSD(T)": -1.08}], "agreement": {"margin": 0.05, "all methods": {"on_each_member's_sign": {"agree": 2, "disagree": 0}, "on_each_pair's_order": {"agree": 1, "disagree": 0}}, "PBE0-D3(BJ) against ωB97M-V": {"on_each_member's_sign": {"agree": 2, "disagree": 0}, "on_each_pair's_order": {"agree": 1, "disagree": 0}, "mean_difference": -0.035, "mean_absolute_difference_as_percent_of_the_mean_size": 3.7, "mean_absolute_difference_in_changes_between_members_as_percent_of_their_mean_size": 2.6}, "r²SCAN-D4 against ωB97M-V": {"on_each_member's_sign": {"agree": 2, "disagree": 0}, "on_each_pair's_order": {"agree": 1, "disagree": 0}, "mean_difference": -0.155, "mean_absolute_difference_as_percent_of_the_mean_size": 16.6, "mean_absolute_difference_in_changes_between_members_as_percent_of_their_mean_size": 17.9}, "B2GP-PLYP-D3(BJ) against ωB97M-V": {"on_each_member's_sign": {"agree": 2, "disagree": 0}, "on_each_pair's_order": {"agree": 1, "disagree": 0}, "mean_difference": 0.005, "mean_absolute_difference_as_percent_of_the_mean_size": 4.8, "mean_absolute_difference_in_changes_between_members_as_percent_of_their_mean_size": 23.1}, "CCSD(T) against ωB97M-V": {"on_each_member's_sign": {"agree": 2, "disagree": 0}, "on_each_pair's_order": {"agree": 1, "disagree": 0}, "mean_difference": 0.025, "mean_absolute_difference_as_percent_of_the_mean_size": 2.7, "mean_absolute_difference_in_changes_between_members_as_percent_of_their_mean_size": 12.8}}}]}